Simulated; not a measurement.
{"series": "added H, on bare rutile SnO₂(110)", "what_changes": "the coverage", "about": "These values are gathered from the members' own records, and the series may have further members that aren't given here. A pair of members is compared in the methods that have both. The methods disagree on it if two put it in opposite orders, each by more than any stated margin, and it's otherwise too close to tell if one is within that margin. Signs are counted likewise. A percentage is null where the mean size is within the margin. Agreement between methods doesn't show that they're right.", "quantities": [{"quantity": "the mean energy of 1/2 H₂(g) → H(surface), in eV", "methods_and_checks": ["r²SCAN+rVV10, on the lowest structures that a search on learned potentials and DFT's relaxations found. A mean or a change counts from the starting surface. RPBE, rev-vdW-DF2 and HSE06 are single points on the r²SCAN+rVV10 structures and lattice, and of those only rev-vdW-DF2 has dispersion. The cell keeps the untreated lattice, so a modified layer can be strained. Energies have no zero-point, thermal or spin–orbit terms, and none is a barrier. These values haven't been checked against measurements."], "members": [{"member": "1.6 per nm², or 1/3 for each (1×1) cell of the unreconstructed face", "note": "The added atoms lie on the surface, and break none of its back bonds. Its own record lists a doubt.", "r²SCAN+rVV10": -1.09, "RPBE": -1.04, "rev-vdW-DF2": -1.24, "HSE06": -0.99}, {"member": "3.1 per nm², or 2/3 for each (1×1) cell of the unreconstructed face", "note": "Back bonds broken in the cell: 3. Added atoms that lie beneath a neighbour, other than H on N, O or a halogen: 0. Atoms other than H, N, O, S and halogens that lie over 1.2 Å from the starting places that they best match: 1 Sn (up to 1.9 Å; 1 lifted by over 1.5 Å, and at most 1.7). New bonds among the surface's own atoms: 1 Sn–O. Its own record lists a doubt.", "r²SCAN+rVV10": -0.94, "RPBE": -0.99, "rev-vdW-DF2": -1.09, "HSE06": -0.94}, {"member": "4.7 per nm², or 1 for each (1×1) cell of the unreconstructed face", "note": "Back bonds broken in the cell: 3. Added atoms that lie beneath a neighbour, other than H on N, O or a halogen: 0. Atoms other than H, N, O, S and halogens that lie over 1.2 Å from the starting places that they best match: 1 Sn (up to 2.0 Å; 1 lifted by over 1.5 Å, and at most 1.7). New bonds among the surface's own atoms: 1 Sn–O. Its own record lists a doubt.", "r²SCAN+rVV10": -0.81, "RPBE": -0.76, "rev-vdW-DF2": -0.9, "HSE06": -0.83}, {"member": "6.2 per nm², or 4/3 for each (1×1) cell of the unreconstructed face", "note": "Back bonds broken in the cell: 7. Added atoms that lie beneath a neighbour, other than H on N, O or a halogen: 0. Atoms other than H, N, O, S and halogens that lie over 1.2 Å from the starting places that they best match: 1 Sn (up to 2.1 Å; 1 lifted by over 1.5 Å, and at most 1.8). New bonds among the surface's own atoms: 3 Sn–O. Formed, and still on the surface: 1 H₂O (1 bonded to an atom of the surface). Its own record lists a doubt.", "r²SCAN+rVV10": -0.7, "RPBE": -0.7, "rev-vdW-DF2": -0.8, "HSE06": -0.75}, {"member": "9.3 per nm², or 2 for each (1×1) cell of the unreconstructed face", "note": "Back bonds broken in the cell: 14. Added atoms that lie beneath a neighbour, other than H on N, O or a halogen: 0. Atoms other than H, N, O, S and halogens that lie over 1.2 Å from the starting places that they best match: 2 Sn (up to 2.8 Å; 1 lifted by over 1.5 Å, and at most 2.1). New bonds among the surface's own atoms: 3 Sn–O. Formed, and still on the surface: 1 H₂O.", "r²SCAN+rVV10": -0.56, "RPBE": -0.59, "rev-vdW-DF2": -0.66, "HSE06": -0.65}, {"member": "14.0 per nm², or 3 for each (1×1) cell of the unreconstructed face", "note": "Back bonds broken in the cell: 23. Added atoms that lie beneath a neighbour, other than H on N, O or a halogen: 0. Atoms other than H, N, O, S and halogens that lie over 1.2 Å from the starting places that they best match: 5 Sn (up to 4.0 Å; 2 lifted by over 1.5 Å, and at most 3.2). New bonds among the surface's own atoms: 3 Sn–O. Formed, and still on the surface: 4 H₂O (1 bonded to an atom of the surface). Its own record lists a doubt.", "r²SCAN+rVV10": -0.37, "RPBE": -0.5, "rev-vdW-DF2": -0.51, "HSE06": -0.5}], "agreement": {"margin": 0.03, "all methods": {"on_each_member's_sign": {"agree": 6, "disagree": 0}, "on_each_pair's_order": {"agree": 15, "disagree": 0}}, "RPBE against r²SCAN+rVV10": {"on_each_member's_sign": {"agree": 6, "disagree": 0}, "on_each_pair's_order": {"agree": 15, "disagree": 0}, "mean_difference": -0.0183, "mean_absolute_difference_as_percent_of_the_mean_size": 6.9, "mean_absolute_difference_in_changes_between_members_as_percent_of_their_mean_size": 25.4}, "rev-vdW-DF2 against r²SCAN+rVV10": {"on_each_member's_sign": {"agree": 6, "disagree": 0}, "on_each_pair's_order": {"agree": 15, "disagree": 0}, "mean_difference": -0.122, "mean_absolute_difference_as_percent_of_the_mean_size": 16.3, "mean_absolute_difference_in_changes_between_members_as_percent_of_their_mean_size": 10.1}, "HSE06 against r²SCAN+rVV10": {"on_each_member's_sign": {"agree": 6, "disagree": 0}, "on_each_pair's_order": {"agree": 15, "disagree": 0}, "mean_difference": -0.0317, "mean_absolute_difference_as_percent_of_the_mean_size": 8.7, "mean_absolute_difference_in_changes_between_members_as_percent_of_their_mean_size": 29.9}}}, {"quantity": "the rise of the vacuum level over the slab's inside, in eV", "methods_and_checks": [{"for": ["1.6 per nm², or 1/3 for each (1×1) cell of the unreconstructed face"], "about": "r²SCAN+rVV10, on the lowest structures that a search on learned potentials and DFT's relaxations found. A mean or a change counts from the starting surface. RPBE, rev-vdW-DF2 and HSE06 are single points on the r²SCAN+rVV10 structures and lattice, and of those only rev-vdW-DF2 has dispersion. The cell keeps the untreated lattice, so a modified layer can be strained. Energies have no zero-point, thermal or spin–orbit terms, and none is a barrier. These values haven't been checked against measurements."}, {"for": ["3.1 per nm², or 2/3 for each (1×1) cell of the unreconstructed face", "4.7 per nm², or 1 for each (1×1) cell of the unreconstructed face", "6.2 per nm², or 4/3 for each (1×1) cell of the unreconstructed face", "9.3 per nm², or 2 for each (1×1) cell of the unreconstructed face", "14.0 per nm², or 3 for each (1×1) cell of the unreconstructed face"], "about": "r²SCAN+rVV10, on the lowest structures that a search on learned potentials and DFT's relaxations found. A mean or a change counts from the starting surface. RPBE, rev-vdW-DF2 and HSE06 are single points on the r²SCAN+rVV10 structures and lattice, and of those only rev-vdW-DF2 has dispersion. The cell keeps the untreated lattice, so a modified layer can be strained. Energies have no zero-point, thermal or spin–orbit terms, and none is a barrier. These values haven't been checked against measurements. A rebuilt layer's shift of levels depends on the structure that its search ended in, which all the methods share. In 76 such layers a second search moved it by a mean 22% (0.24 eV) in r²SCAN+rVV10, and by up to 2 eV, with a change of sign. It moved 78 plain overlayers' shifts by a mean 4%, and seven of those by 0.05 to 0.5 eV."}], "members": [{"member": "1.6 per nm², or 1/3 for each (1×1) cell of the unreconstructed face", "note": "Its own record lists a doubt.", "r²SCAN+rVV10": -1.5, "RPBE": -1.42, "rev-vdW-DF2": -1.43, "HSE06": -1.43}, {"member": "3.1 per nm², or 2/3 for each (1×1) cell of the unreconstructed face", "note": "Its own record lists a doubt.", "r²SCAN+rVV10": -1.79, "RPBE": -1.72, "rev-vdW-DF2": -1.75, "HSE06": -1.74}, {"member": "4.7 per nm², or 1 for each (1×1) cell of the unreconstructed face", "note": "Its own record lists a doubt.", "r²SCAN+rVV10": -2.04, "RPBE": -2.04, "rev-vdW-DF2": -2.11, "HSE06": -2.05}, {"member": "6.2 per nm², or 4/3 for each (1×1) cell of the unreconstructed face", "note": "Its own record lists a doubt.", "r²SCAN+rVV10": -2.16, "RPBE": -2.05, "rev-vdW-DF2": -2.12, "HSE06": -2.11}, {"member": "9.3 per nm², or 2 for each (1×1) cell of the unreconstructed face", "r²SCAN+rVV10": -2.44, "RPBE": -2.37, "rev-vdW-DF2": -2.47, "HSE06": -2.53}, {"member": "14.0 per nm², or 3 for each (1×1) cell of the unreconstructed face", "note": "Its own record lists a doubt.", "r²SCAN+rVV10": -2.02, "RPBE": -1.96, "rev-vdW-DF2": -2.08, "HSE06": -2.12}], "agreement": {"margin": 0.03, "all methods": {"on_each_member's_sign": {"agree": 6, "disagree": 0}, "on_each_pair's_order": {"agree": 12, "disagree": 1, "too_close_to_tell": 2}}, "RPBE against r²SCAN+rVV10": {"on_each_member's_sign": {"agree": 6, "disagree": 0}, "on_each_pair's_order": {"agree": 13, "disagree": 0, "too_close_to_tell": 2}, "mean_difference": 0.065, "mean_absolute_difference_as_percent_of_the_mean_size": 3.3, "mean_absolute_difference_in_changes_between_members_as_percent_of_their_mean_size": 10.5}, "rev-vdW-DF2 against r²SCAN+rVV10": {"on_each_member's_sign": {"agree": 6, "disagree": 0}, "on_each_pair's_order": {"agree": 13, "disagree": 0, "too_close_to_tell": 2}, "mean_difference": -0.00167, "mean_absolute_difference_as_percent_of_the_mean_size": 2.6, "mean_absolute_difference_in_changes_between_members_as_percent_of_their_mean_size": 18.4}, "HSE06 against r²SCAN+rVV10": {"on_each_member's_sign": {"agree": 6, "disagree": 0}, "on_each_pair's_order": {"agree": 13, "disagree": 0, "too_close_to_tell": 2}, "mean_difference": -0.005, "mean_absolute_difference_as_percent_of_the_mean_size": 3.1, "mean_absolute_difference_in_changes_between_members_as_percent_of_their_mean_size": 22.8}}}, {"quantity": "the energy to take off H₂O(g), in eV", "methods_and_checks": ["r²SCAN+rVV10. Each value is one local removal from the lowest structure that a search found, with ligands from within 5 Å. What stays behind was only relaxed, so a value is an upper bound, and can jump by several eV between members with the atom that was within reach and how well its hole heals. All the methods share those structures, so their agreement doesn't make such a jump a trend in etching. None has been checked against a measurement. RPBE, rev-vdW-DF2 and HSE06 are single points on the r²SCAN+rVV10 structures and lattice, and of those only rev-vdW-DF2 has dispersion. The cell keeps the untreated lattice, so a modified layer can be strained. Energies have no zero-point, thermal or spin–orbit terms, and none is a barrier."], "members": [{"member": "3.1 per nm², or 2/3 for each (1×1) cell of the unreconstructed face", "note": "Bonds cut: 2 Sn–O and 1 O–H. It had 1 of its 2 ligands, and took 1 from other atoms. Its own record lists a doubt.", "r²SCAN+rVV10": 2.63, "RPBE": 1.58, "rev-vdW-DF2": 2.19, "HSE06": 2.23}, {"member": "4.7 per nm², or 1 for each (1×1) cell of the unreconstructed face", "note": "Bonds cut: 3 Sn–O and 2 O–H. It had none of its 2 ligands, and took 2 from other atoms. Its own record lists a doubt.", "r²SCAN+rVV10": 1.79, "RPBE": 0.69, "rev-vdW-DF2": 1.49, "HSE06": 1.25}, {"member": "6.2 per nm², or 4/3 for each (1×1) cell of the unreconstructed face", "note": "Bonds cut: 1 Sn–O. It had 2 of its 2 ligands already. Its own record lists a doubt.", "r²SCAN+rVV10": 1.22, "RPBE": 0.5, "rev-vdW-DF2": 1.0, "HSE06": 0.89}, {"member": "9.3 per nm², or 2 for each (1×1) cell of the unreconstructed face", "note": "Bonds cut: none. It had 2 of its 2 ligands already.", "r²SCAN+rVV10": 0.74, "RPBE": 0.33, "rev-vdW-DF2": 0.7, "HSE06": 0.55}, {"member": "14.0 per nm², or 3 for each (1×1) cell of the unreconstructed face", "note": "Bonds cut: none. It had 2 of its 2 ligands already. Its own record lists a doubt.", "r²SCAN+rVV10": 0.82, "RPBE": 0.44, "rev-vdW-DF2": 0.81, "HSE06": 0.66}], "agreement": {"margin": 0.03, "all methods": {"on_each_member's_sign": {"agree": 5, "disagree": 0}, "on_each_pair's_order": {"agree": 10, "disagree": 0}}, "RPBE against r²SCAN+rVV10": {"on_each_member's_sign": {"agree": 5, "disagree": 0}, "on_each_pair's_order": {"agree": 10, "disagree": 0}, "mean_difference": -0.732, "mean_absolute_difference_as_percent_of_the_mean_size": 50.8, "mean_absolute_difference_in_changes_between_members_as_percent_of_their_mean_size": 43.8}, "rev-vdW-DF2 against r²SCAN+rVV10": {"on_each_member's_sign": {"agree": 5, "disagree": 0}, "on_each_pair's_order": {"agree": 10, "disagree": 0}, "mean_difference": -0.202, "mean_absolute_difference_as_percent_of_the_mean_size": 14.0, "mean_absolute_difference_in_changes_between_members_as_percent_of_their_mean_size": 23.6}, "HSE06 against r²SCAN+rVV10": {"on_each_member's_sign": {"agree": 5, "disagree": 0}, "on_each_pair's_order": {"agree": 10, "disagree": 0}, "mean_difference": -0.324, "mean_absolute_difference_as_percent_of_the_mean_size": 22.5, "mean_absolute_difference_in_changes_between_members_as_percent_of_their_mean_size": 20.4}}}]}